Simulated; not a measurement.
{"reaction": "MoF5 + SiH2I2 → MoF4I + SiH2FI", "what": "Exchange of ligands in the gas: F on Mo changes places with I on the Si of SiH2I2.", "about": "One reaction of two uncharged molecules in the gas. The first is a precursor for atomic layer or chemical vapour deposition, a fragment of one or the product of its earlier exchanges, and the other a co-reactant, etchant, by-product or radical that it may meet. Such reactions run where doses overlap, and are only analogues of those on a surface. The reaction was listed by rule, so the same pair may react faster in another way, and its molecules may never have been made. Each is taken as a monomer, though some, such as BH3 and many of Al's, dimerise. Formulas show which atoms are joined, and no multiple bonds.", "method": {"program": "PySCF 2.15.1, in Gaussian basis sets with density fitting. Elements beyond Kr have scalar-relativistic core potentials, and lighter ones no relativity.", "search": "The learned potential OrbMol-v2 searched each molecule's shapes, conformers and spins. It sought the path from random guesses with the bonds half made, and by drawing the free molecules together, and followed each saddle down on both sides. Isomers of one complex are taken to interconvert freely.", "structures": "The lowest few forms of each molecule and the lowest path's saddles were relaxed in ωB97X-D3(BJ), in def2-TZVP with def2-SVP on C and H. So were that path's intermediates, and the reactants' complex and the deepest one where the potential binds them by over 34 kJ/mol, in one whole spin. That functional also gave the harmonic vibrations (by finite differences), the dipoles, the Mayer bond orders and the Hirshfeld charges, whose free atoms are spherical, spin-restricted Hartree–Fock ones.", "energies": "Single points on those structures in def2-TZVPD, with no counterpoise correction. ωB97M-V is the main method, and each molecule has the spin that is lowest in it. Open shells are unrestricted, and so is a singlet saddle, pair's complex or molecule with a partly filled d shell, where ωB97X-D3(BJ) finds that lower. Those states were tested for stability only in that functional, from which the others start. The d⁰ molecules of Cr, Ru and Os were tested too, unless a doubt says otherwise, but are taken as open shells only where all four functionals prefer that by 8 kJ/mol or more, since exact exchange favours it. Other singlet molecules are restricted and untested. r²SCAN has no exact exchange, and usually puts barriers too low. Spin–orbit coupling is left out, but for the levels of free O, OH and halogen atoms, which are from separate first-order PBE0 runs in our DFT code.", "CCSD(T)": "On restricted Hartree–Fock orbitals with a frozen core, in def2-TZVPP, plus MP2's change on going to def2-QZVPP. It isn't extrapolated to a complete basis. Transition metals' outer s and p shells, and the d shells of Ga to Br and In to I, are correlated in these valence bases with no counterpoise correction, which overbinds their saddles and complexes (by up to 26 kJ/mol, or 39%, in a few tests in MP2).", "thermal_terms": "Ideal gases at 1 bar, of rigid rotors with unscaled harmonic vibrations, each in one conformer. The entropy of modes under about 100 cm⁻¹ is damped by Grimme's formula. All the methods share these terms.", "rates": "Transition-state theory from the free reactants over each saddle, with Eckart's tunnelling. That is in series with their meeting, as hard spheres 5 Å across, and with the products' parting, by detailed balance with such a meeting (or for a single product, with its falling apart at kT/h). They're forward rates, in the limit of high pressure, with any complex in a steady state. An error of 10 kJ/mol changes one eightfold at 300 °C. The shared entropies' error can be tenfold too, and isn't in the spread."}, "known_errors": ["Against measurements on small molecules, ωB97M-V missed three of our five marks. Its reaction enthalpies are off by 7 kJ/mol on average (8%) in 27 cases with no transition metal, which passed, and by 20 (24%) in 14 with one, which missed. Its 16 rates of abstraction are off threefold on average, which passed. Its 12 other rates are off twentyfold, and their changes between like cases by 106%, which missed. The worst are its only two of transition metals: Ti(NMe2)4 with NH3 is ten million times too slow, for no known reason, and Fe(CO)4 with H2, which changes spin, 20,000 times too fast. Its 20 activation energies are off by 7 kJ/mol (42%), which missed. In that order CCSD(T), which lacks that Ti case, is off by 6%, 16%, elevenfold, eightfold and 21%. Four more cases have no calculated rate. Nearly all the rates are of silanes and germanes, and none is of Mo, W, Ru, Rh or Ir, nor of an exchange between centres, a silylation, an addition to an oxo or a transfer of O.", "In 47 random cases with a rate, most of them small, a separate search from other random starts gave one over ten times higher in 1 (2%), by 300,000 times, and over ten times lower in 2.", "DFT refines only the potential's lowest saddle for a stage, unless that fails. "], "molecules": {"MoF5": {"spin": "doublet", "reacting_bonds": ["Mo–F 1.81 Å, order 0.96"], "charges_e": ["Mo +1.08"], "dipole_D": 0.73, "symmetry_number": 2}, "SiH2I2": {"spin": "singlet", "reacting_bonds": ["Si–I 2.41 Å, order 1.18"], "charges_e": ["Si +0.24"], "dipole_D": 0.84, "symmetry_number": 2}, "MoF4I": {"spin": "doublet", "reacting_bonds": ["Mo–I 2.54 Å, order 1.31"], "charges_e": ["Mo +0.90"], "dipole_D": 1.17, "symmetry_number": 2}, "SiH2FI": {"spin": "singlet", "reacting_bonds": ["Si–F 1.60 Å, order 1.11"], "charges_e": ["Si +0.39"], "dipole_D": 1.24, "symmetry_number": 1}}, "reaction_enthalpy_at_298_K_kJ_mol": {"ωB97M-V": -58.2, "PW6B95-D3(BJ)": -66.5, "PBE0-D3(BJ)": -57.5, "r²SCAN-D4": -62.6, "CCSD(T)": -73.9, "range": "16.4 kJ/mol, 26% of their mean size", "signs": "agree"}, "of_which_zero_point_kJ_mol": 2.4, "reaction_entropy_at_298_K_J_mol_K": -1.5, "ωB97M-V_reaction_free_energy_at_1_bar_kJ_mol": {"100 °C": -57.9, "200 °C": -58.3, "300 °C": -58.8, "400 °C": -59.2}, "paths": [{"whole_spin": "doublet", "tries": 192, "path": "The lowest found. A lower one may exist.", "stages": [{"saddle_between": "the reactants' complex and the products' complex, by descents in DFT", "imaginary_mode_cm-1": "141i", "enthalpy_over_the_free_reactants_at_298_K_kJ_mol": {"ωB97M-V": 10.3, "PW6B95-D3(BJ)": 1.6, "PBE0-D3(BJ)": 10.3, "r²SCAN-D4": 5.3, "range": "8.7 kJ/mol, of values near zero", "signs": "too near zero to tell"}, "of_which_zero_point_kJ_mol": 4.5, "entropy_at_298_K_J_mol_K": -186.1, "parting": ["Mo–F 2.10 Å, order 0.34", "Si–I 2.76 Å, order 0.59"], "forming": ["Mo–I 2.72 Å, order 0.85", "Si–F 1.81 Å, order 0.58"], "charge_on_the_first_reactants_atoms_e": -0.04, "spin_on_them": 0.97, "structure_Å": "Mo 0.00 0.00 0.00; F -1.33 1.12 -0.51; F 0.26 1.44 1.51; F -1.14 -1.01 1.05; F 1.47 -0.72 0.77; F -0.13 -1.15 -1.41; I 2.77 4.70 0.83; Si 0.93 3.11 1.26; H -0.28 3.71 0.68; H 1.06 3.13 2.73; I 1.70 1.84 -1.07"}], "lowest_complexes_found": [{"what": "the reactants' complex", "enthalpy_over_the_free_reactants_at_298_K_kJ_mol": {"ωB97M-V": -32.7, "PW6B95-D3(BJ)": -35.9, "PBE0-D3(BJ)": -31.1, "r²SCAN-D4": -32.1, "range": "4.8 kJ/mol, 15% of their mean size", "signs": "agree"}, "entropy_at_298_K_J_mol_K": -165.6, "parting": ["Mo–F 1.90 Å, order 0.79", "Si–I 2.46 Å, order 0.97"], "forming": ["Mo–I 2.91 Å, order 0.54", "Si–F 2.86 Å, order 0.05"], "charge_on_the_first_reactants_atoms_e": -0.23, "spin_on_them": 0.99}]}], "rates": {"°C": [100, 200, 300, 400], "log10_rate_constant_cm3_per_molecule_and_s": {"ωB97M-V": [-17.6, -17.2, -16.8, -16.6], "PW6B95-D3(BJ)": [-16.4, -16.2, -16.0, -15.9], "PBE0-D3(BJ)": [-17.6, -17.2, -16.8, -16.6], "r²SCAN-D4": [-16.9, -16.6, -16.4, -16.2], "range": [1.2, 1.0, 0.8, 0.7]}, "ωB97M-V_log10_chance_per_collision": [-7.9, -7.5, -7.2, -7.0], "ωB97M-V_limited_at_300_°C_by": "a saddle", "ωB97M-V_tunnelling_factor_at_the_highest_saddle": [1.0, 1.0, 1.0, 1.0]}, "run_times": ["search over shapes, conformers and spins, with the learned potential OrbMol-v2, 4 runs (5 to 6 atoms): 8 to 21 s each on 4 vCPUs (AMD EPYC, Intel Xeon).", "ωB97X-D3(BJ) relaxations and vibrations, and single points in four functionals, in PySCF, 2 runs (6 atoms): 1,001 to 1,818 s each on 16 vCPUs (AMD EPYC).", "ωB97X-D3(BJ) relaxations and vibrations, and single points in four functionals, in PySCF, 2 runs (5 atoms): 83 to 118 s each on 4 vCPUs (AMD EPYC, Intel Xeon).", "search for a reaction's path, with the learned potential OrbMol-v2, 2 runs (11 atoms): 180 to 508 s each on 16 vCPUs (AMD EPYC, Intel Xeon).", "ωB97X-D3(BJ) saddle search and vibrations, and single points in four functionals, in PySCF (11 atoms): 4,368 s on 16 vCPUs (AMD EPYC).", "ωB97X-D3(BJ) relaxation of a complex, its vibrations, and single points in four functionals, in PySCF (11 atoms): 2,757 s on 16 vCPUs (Intel Xeon).", "CCSD(T) in a triple-zeta basis, and MP2 in that and a quadruple-zeta one, in PySCF, 2 runs (6 atoms): 2,412 to 4,456 s each on 16 vCPUs (AMD EPYC).", "CCSD(T) in a triple-zeta basis, and MP2 in that and a quadruple-zeta one, in PySCF (5 atoms): 122 s on 8 vCPUs (AMD EPYC).", "CCSD(T) in a triple-zeta basis, and MP2 in that and a quadruple-zeta one, in PySCF (5 atoms): 98 s on 4 vCPUs (AMD EPYC)."]}